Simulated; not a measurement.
{"series": "Paramagnetic pairs with In on a site of Si in silicon, at the charge 0", "what_changes": "its partner (a small v is a vacancy)", "about": "These values are gathered from the members' own records, and the series may have further members that aren't given here. A pair of members is compared in the methods that have both. The methods disagree on it if two put it in opposite orders, each by more than any stated margin, and it's otherwise too close to tell if one is within that margin. Signs are counted likewise. A percentage is null where the mean size is within the margin. Agreement between methods doesn't show that they're right.", "quantities": [{"quantity": "the principal hyperfine coupling of ²⁹Si, for the shell and along the axis where it's largest in HSE06, in MHz", "methods_and_checks": ["These are calculated by DFT in VASP, in HSE06, a dielectric-dependent PBE0, r²SCAN and PBEsol, all at HSE06's static structure, with no spin–orbit coupling. Even in the hybrids, a small isotropic part can be off by tens of per cent or more for that reason, as each record's tests on radicals show. Each cell has one k-point. For the same spin density a coupling goes as 1/S. Against measured couplings, HSE06's median error in size was 7% for nuclei other than transition-metal guests' own, which passed our check, and 39% for those, which missed it: d³ and d⁵ ions were too small, and the d⁷ and d⁸ ions of Co, Ni and Cu too large."], "members": [{"member": "Au_Si, S = 1", "note": "another state is close. In PBEsol this coupling differs between the one k-point and a mesh by 11% of the larger.", "HSE06": -67.0, "DD-PBE0": -57.3, "r²SCAN": -64.8, "PBEsol": -49.9}, {"member": "C_Si, S = 1/2", "note": "its spin is spread widely", "HSE06": -41.4}, {"member": "C_i, S = 1/2", "note": "its one k-point may be rough. In PBEsol this coupling differs between the one k-point and a mesh by 26% of the larger.", "HSE06": -55.9, "DD-PBE0": -55.2, "r²SCAN": -60.6, "PBEsol": -37.8}, {"member": "Co_i, S = 1", "HSE06": -16.8, "DD-PBE0": -23.7, "r²SCAN": -23.0, "PBEsol": -27.8}, {"member": "Cr_i, S = 5/2", "HSE06": 10.0, "DD-PBE0": 9.19, "r²SCAN": 9.46, "PBEsol": 7.13}, {"member": "Fe_i, S = 3/2", "note": "In PBEsol this coupling differs between the one k-point and a mesh by 13% of the larger.", "HSE06": -6.03, "DD-PBE0": -6.34, "r²SCAN": -5.2, "PBEsol": -6.38}, {"member": "Ni_i, S = 1/2", "note": "the PAW file's error in its metal's a is large", "HSE06": -29.6, "DD-PBE0": -22.5, "r²SCAN": -31.6, "PBEsol": -19.5}, {"member": "O_i, S = 1/2", "note": "In PBEsol this coupling differs between the one k-point and a mesh by 16% of the larger.", "HSE06": -190.0, "DD-PBE0": -160.0, "r²SCAN": -189.0, "PBEsol": -121.0}, {"member": "Pt_Si, S = 1/2", "note": "its own record has a further note; the PAW file's error in its metal's a is large. The energy changes little in HSE06 as the spin is shared otherwise among its atoms, so a real centre may share it otherwise, or show an average. In PBEsol this coupling differs between the one k-point and a mesh by 12% of the larger.", "HSE06": -98.8, "DD-PBE0": -83.5, "r²SCAN": -94.2}, {"member": "S_Si, S = 1/2", "note": "its spin is spread widely. In PBEsol this coupling differs between the one k-point and a mesh by 15% of the larger.", "HSE06": -62.1, "DD-PBE0": -55.2, "r²SCAN": -71.7, "PBEsol": -44.2}, {"member": "Se_Si, S = 1/2", "note": "its spin is spread widely. In PBEsol this coupling differs between the one k-point and a mesh by 14% of the larger.", "HSE06": -57.0, "DD-PBE0": -49.9, "r²SCAN": -66.8, "PBEsol": -40.4}, {"member": "Si_i, S = 1/2", "note": "its spin is spread widely", "HSE06": -87.9, "DD-PBE0": -84.2, "r²SCAN": -87.6}, {"member": "Sn_Si, S = 1/2", "HSE06": -19.5, "DD-PBE0": -17.3, "r²SCAN": -21.8, "PBEsol": -15.6}, {"member": "Te_Si, S = 1/2", "note": "its spin is spread widely. In PBEsol this coupling differs between the one k-point and a mesh by 16% of the larger.", "HSE06": -29.2}, {"member": "Zn_Si, S = 1/2", "note": "its one k-point may be rough; its own record has a further note; its spin is spread widely. The energy changes little in HSE06 as the spin is shared otherwise among its atoms, so a real centre may share it otherwise, or show an average. In PBEsol this coupling differs between the one k-point and a mesh by 25% of the larger.", "HSE06": -94.3, "DD-PBE0": -73.7, "r²SCAN": -79.2, "PBEsol": -61.6}, {"member": "v_Si, S = 1/2", "note": "its one k-point may be rough. In PBEsol this coupling differs between the one k-point and a mesh by 22% of the larger.", "HSE06": -234.0, "DD-PBE0": -205.0, "r²SCAN": -229.0, "PBEsol": -177.0}]}]}